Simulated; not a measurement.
{"material": "Pm-3m VRh₃(100) on F-43m InP(100)", "family": "metals on semiconductors and insulators", "design": {"substrate": "InP", "film": "VRh3", "fit": 1}, "method": "One abrupt interface between two stoichiometric slabs in vacuum, at 0 K, with the film strained to the substrate. Indices are on the axes of each space group's standard setting. Each crystal was relaxed beforehand in r²SCAN+rVV10 in VASP. The learned potential PET-MAD ranked its faces and endings, and with D3 chose the arrangement, and but for magnetic metals and some other magnets set the film's thinning and inner displacements and each slab's far face, which DFT holds as they are. r²SCAN+rVV10 in our DFT code (PAW, 480 eV, dipole correction) relaxed up to 6 Å on each side of the interface, and the same atoms of each slab alone, for up to three pairs of endings. The values are those of the pair with the highest work of separation less the cost of its two cuts, which is the potential's less what the bare slabs gain in DFT. That pair's bare substrate is then looked up in a table, made once beforehand, of the slabs that this library's calculations relaxed for the same cut of that face. The lowest in the same cell and on the same k-mesh is taken, unless one on another mesh, or in a smaller cell that tiles this one, is clearly lower. Any with more paired anions is passed over. The table's slab is run as it stands, in this cell and on this k-mesh, and here it's 0.33 J/m² lower than the search's own. So the work of separation, the substrate's bare levels and the dipole are that slab's. The bare film is the search's own, and may not be its lowest. The field that carries the joined cell's band edges to the interface is still fitted with the search's own slab. Band edges are those of the unstrained bulk crystals in HSE06, plus any spin–orbit shift, lined up by the atoms' potentials in each slab's middle, and followed to the interface along any field there. The spin–orbit shifts of InP are from r²SCAN in VASP.", "check_against_measurements": {"summary": "The barriers were compared with published measurements on 249 pairs, whatever face was measured and with a pair's two barriers related by its measured gap, and were 0.45 eV off for electrons and 0.53 for holes (root mean square), with the largest misses on wide gaps. Their differences between two substrates under one metal beat predicting none, though for electrons only narrowly without the gaps of over 5 eV, but those between two metals on one substrate didn't: they were 0.44 eV off against 0.38, though 70% of those measured at 0.2 eV or more had the right sign. The works were compared with those of 62 pairs, mostly from liquid drops on ceramics or glass and then raised by 28% (the median by which the solid metals' calculated surface energies exceed their liquids' measured surface tensions), and were 0.76 J/m² too high on average, most of all on nitrides, SiC and diamond, and their differences were worse than predicting none (1.04 against 0.54 J/m²). The dipole is unchecked. Where two metals' barriers were calculated to differ by 0.65 eV or more, the measured difference was typically a third of that, so a ranking of metals is the calculation's, and may not hold in real contacts. The 25 electron barriers that were calculated at 0.6 eV or less, with 1.5 eV or more for holes, were 0.5 eV too low on average. About a fifth of the library was added after this comparison: most of its magnets, ordered alloys and semimetals, every crystal of over 24 atoms, and those with Pr, Nd or a noble gas. Eleven electron barriers with those metals, seven of them Cr's, were then 0.77 eV off, or 0.43 without Cr on BN, which was 2.2 eV too low. Three more were stopped unfinished.", "properties": {"electron barrier": {"bar": "missed, with an error in a change of substrate of 0.63 eV, against a bar of 0.40 and 1.31 for predicting no change", "least_change_taken_as_resolved": "0.65 eV"}, "hole barrier": {"bar": "missed, with an error in a change of substrate of 0.80 eV, against a bar of 0.40 and 1.71 for predicting no change", "least_change_taken_as_resolved": "0.8 eV"}}, "failed": {"a barrier's change between two metals on one substrate": "an error of 0.44 eV, against a bar of 0.40 and 0.38 for predicting no change", "work of separation": "an error in a change of 1.04 J/m², against a bar of 0.45 and 0.54 for predicting no change"}}, "known_limit": "Against measurements of liquid metals on crystals with a gap, this method's works of separation did worse than predicting no change. They are those of ideal, clean faces, and can be many times the measured ones, above all on diamond, SiC and nitrides. Our DFT code often warns that a k-mesh, which is shifted off Γ, lacks the crystal's symmetry. For 107 bulk crystals with that warning, the HSE06 gaps were within 0.1 eV of VASP's. Its effect on the slabs is untested.", "warnings": ["Nothing tests how far the two crystals would react in time, or whether this interface could be grown. Other faces, endings or oxygen contents can give very different values."], "caution": "Some of these results are doubtful; see the notes after them.", "substrate": {"formula": "InP", "space_group": "F-43m", "lattice_lengths_A": [5.886, 5.886, 5.886], "face": "(100)", "cells_in_the_ending": 2, "outer_planes_before_relaxing": "P, In₂ at 1.5 Å, P₂ at 2.9 Å", "on_the_relaxed_bare_face": "each element's outermost atom lies at a depth of 0.0 Å for P and 1.0 Å for In", "hse06_gap_eV": 1.38, "r2scan_rvv10_gap_without_spin_orbit_coupling_eV": 1.06, "spin_orbit_coupling_included": true, "bare_ionisation_energy_eV": 5.82, "bare_electron_affinity_eV": 4.43}, "film": {"formula": "VRh3", "space_group": "Pm-3m", "lattice_lengths_A": [3.769, 3.769, 3.769], "face": "(100)", "cells_in_the_ending": 1, "outer_planes_before_relaxing": "VRh, Rh₂ at 1.9 Å", "on_the_relaxed_bare_face": "each element's outermost atom lies at a depth of 0.0 Å for Rh and 0.2 Å for V", "note": "The lattice lengths are the unstrained crystal's, and the bare levels the strained film's.", "bare_work_function_eV": 5.05}, "fit": "5 cells of VRh₃(100) on 4 of InP(100), with [02-1] along [01-1], in 69.3 Å² and 144 atoms; the film is strained by −1.2% and −1.2% in the plane and +1.2% along its normal", "values": {"electron_barrier_eV": 0.87, "hole_barrier_eV": 0.51, "work_of_separation_J_per_m2": 3.36, "shortest_distance_across_A": 2.33, "interface_dipole_eV": -0.25}, "standard_errors": {"electron_barrier_eV": 0.15, "hole_barrier_eV": 0.15, "work_of_separation_J_per_m2": 0.07, "shortest_distance_across_A": 0.03, "interface_dipole_eV": 0.48}, "definitions": {"electron_barrier_eV": "The substrate's conduction edge less the Fermi level.", "hole_barrier_eV": "The Fermi level less the substrate's valence edge.", "work_of_separation_J_per_m2": "The energy to part the interface into two relaxed slabs, with the film still strained.", "shortest_distance_across_A": "The shortest distance between an atom of the substrate and one of the film.", "interface_dipole_eV": "How far joining raises the film's levels against the substrate's, from where a common vacuum level puts them.", "standard_errors": "Rough allowances for tied endings or joined cells, a field in a slab, charge in r²SCAN's bands or a semimetal's gap on the k-mesh. They aren't statistical, and leave out the method's own error."}, "search": ["the learned potential PET-MAD, with D3's dispersion, relaxed 32 placings of 4 pairs of endings, and has a work of separation of 3.64 J/m² for this one, against its own bare slabs", "InP(100) is made neutral by a partly filled outer plane, and ends, before relaxing and in 2 cells of its face, in P, In₂ at 1.5 Å, P₂ at 2.9 Å", "VRh₃ ends, before relaxing and in one cell of its face, in VRh, Rh₂ at 1.9 Å"], "other_endings": null, "bonding": "shortest distance across 2.33 Å (Rh–P, the film's atom first); contacts within 1.17 times their covalent radii and 0.7 Å of both atoms' shortest: Rh–P 5.8 per nm² at 2.33–2.37 Å, V–P 5.8 per nm² at 2.41–2.49 Å, Rh–In 5.8 per nm² at 2.70–2.76 Å, V–In 5.8 per nm² at 2.87–2.92 Å", "structure": {"cell_A": [[0.0, 8.324, 0.0], [-8.324, 0.0, 0.0], [0.0, 0.0, 51.2]], "symbols": "P In In P P In In P P In In P P In In P P In In P P In In P P In In P P In In P P In In P P In In P P In In P P In In P P In In P P In In P P In In P P In In P Rh Rh V Rh Rh Rh V Rh Rh Rh V Rh Rh Rh V Rh Rh Rh V Rh Rh Rh V Rh Rh Rh V Rh Rh Rh V Rh Rh Rh V Rh Rh Rh V Rh Rh Rh V Rh Rh Rh V Rh Rh Rh V Rh Rh Rh V Rh Rh Rh V Rh Rh Rh V Rh Rh Rh V Rh Rh Rh V Rh Rh Rh V Rh Rh Rh V Rh", "substrate_atoms": 64, "positions_from_the_learned_potential_A": [[-8.32, 6.19, 6.63], [-5.77, 2.09, 8.45], [-2.56, 2.09, 8.46], [-2.09, 4.17, 9.86], [-6.24, 4.17, 9.86], [-0.0, 0.02, 11.36], [-0.0, 4.14, 11.35], [-0.0, 6.24, 12.82], [0.0, 2.08, 12.82], [-6.24, 2.08, 14.29], [-2.08, 2.08, 14.29], [-2.08, 4.16, 15.76], [-6.24, 4.16, 15.76], [-0.0, 0.0, 17.24], [0.0, 4.16, 17.24], [-0.0, 6.24, 18.71], [0.0, 2.08, 18.71], [-6.24, 2.08, 20.18], [-2.08, 2.08, 20.18], [-2.08, 4.16, 21.65], [-6.24, 4.16, 21.65], [-0.0, 0.0, 23.12], [0.0, 4.16, 23.12], [0.0, 6.24, 24.59], [0.0, 2.08, 24.59], [-6.28, 2.07, 26.07], [-6.21, 6.27, 26.08], [-1.97, 4.17, 27.56], [-6.14, 4.16, 27.52], [-0.14, 7.9, 28.99], [-8.13, 4.59, 29.05], [-0.15, 2.07, 30.03], [-4.16, 2.03, 6.63], [-1.61, 6.25, 8.45], [-6.72, 6.25, 8.46], [-6.25, 0.01, 9.86], [-2.08, 0.0, 9.86], [-4.17, 4.19, 11.36], [-4.16, 8.3, 11.35], [-4.16, 2.08, 12.82], [-4.16, 6.24, 12.82], [-2.08, 6.24, 14.29], [-6.24, 6.24, 14.29], [-6.24, 0.0, 15.76], [-2.08, 0.0, 15.76], [-4.16, 4.16, 17.24], [-4.16, 0.0, 17.24], [-4.16, 2.08, 18.71], [-4.16, 6.24, 18.71], [-2.08, 6.24, 20.18], [-6.24, 6.24, 20.18], [-6.24, 0.0, 21.65], [-2.08, 0.0, 21.65], [-4.16, 4.16, 23.12], [-4.16, 0.0, 23.12], [-4.16, 2.08, 24.59], [-4.16, 6.24, 24.59], [-2.12, 6.22, 26.07], [-2.04, 2.09, 26.07], [-6.31, 0.01, 27.56], [-2.17, 8.32, 27.51], [-4.06, 3.66, 28.98], [-4.21, 0.54, 29.02], [-4.34, 6.27, 30.0], [-2.66, 2.96, 44.57], [-3.49, 0.46, 44.57], [-4.32, 2.13, 42.85], [-1.83, 1.29, 42.77], [-2.66, 2.96, 40.87], [-3.49, 0.46, 40.87], [-4.32, 2.12, 39.0], [-1.83, 1.29, 39.0], [-2.66, 2.96, 37.1], [-3.49, 0.46, 37.1], [-4.32, 2.12, 35.27], [-1.82, 1.28, 35.2], [-2.67, 2.94, 33.3], [-3.48, 0.44, 33.3], [-4.32, 2.13, 31.46], [-1.87, 1.29, 31.38], [-7.65, 4.62, 44.57], [-0.16, 2.12, 44.57], [-0.99, 3.79, 42.85], [-6.82, 2.96, 42.77], [-7.65, 4.62, 40.87], [-0.16, 2.12, 40.87], [-0.99, 3.79, 39.0], [-6.82, 2.96, 39.0], [-7.65, 4.62, 37.1], [-0.16, 2.12, 37.1], [-0.98, 3.79, 35.26], [-6.83, 2.96, 35.2], [-7.69, 4.61, 33.28], [-0.17, 2.12, 33.28], [-1.06, 3.81, 31.55], [-6.79, 2.97, 31.38], [-0.99, 7.95, 44.57], [-1.82, 5.45, 44.57], [-2.66, 7.12, 42.85], [-0.16, 6.29, 42.77], [-0.99, 7.95, 40.87], [-1.83, 5.45, 40.87], [-2.66, 7.12, 39.0], [-0.16, 6.29, 39.0], [-0.99, 7.95, 37.1], [-1.83, 5.45, 37.1], [-2.66, 7.12, 35.26], [-0.17, 6.28, 35.2], [-0.96, 7.95, 33.27], [-1.82, 5.49, 33.27], [-2.61, 7.11, 31.49], [-0.14, 6.28, 31.22], [-5.99, 1.29, 44.57], [-6.82, 7.12, 44.57], [-7.65, 0.46, 42.85], [-5.16, 7.95, 42.77], [-5.99, 1.29, 40.87], [-6.82, 7.12, 40.87], [-7.65, 0.46, 39.0], [-5.16, 7.95, 39.0], [-5.99, 1.29, 37.1], [-6.82, 7.12, 37.1], [-7.65, 0.46, 35.26], [-5.16, 7.95, 35.2], [-5.98, 1.3, 33.3], [-6.82, 7.08, 33.29], [-7.59, 0.43, 31.57], [-5.14, 7.97, 31.42], [-4.32, 6.29, 44.57], [-5.15, 3.79, 44.57], [-5.98, 5.46, 42.85], [-3.49, 4.62, 42.77], [-4.32, 6.29, 40.87], [-5.16, 3.79, 40.87], [-5.99, 5.45, 39.0], [-3.49, 4.62, 39.0], [-4.32, 6.29, 37.1], [-5.16, 3.79, 37.1], [-5.98, 5.45, 35.26], [-3.48, 4.62, 35.2], [-4.32, 6.29, 33.31], [-5.17, 3.8, 33.31], [-6.03, 5.47, 31.5], [-3.51, 4.6, 31.42]], "relaxed_positions_A": [[-8.32, 6.19, 6.63], [-5.77, 2.09, 8.45], [-2.56, 2.09, 8.46], [-2.09, 4.17, 9.86], [-6.24, 4.17, 9.86], [-0.0, 0.02, 11.36], [-0.0, 4.14, 11.35], [0.0, 6.24, 12.82], [0.0, 2.08, 12.82], [-6.24, 2.08, 14.29], [-2.08, 2.08, 14.29], [-2.08, 4.16, 15.76], [-6.24, 4.16, 15.76], [0.0, 0.0, 17.24], [0.0, 4.16, 17.24], [0.0, 6.24, 18.71], [0.0, 2.08, 18.71], [-6.24, 2.08, 20.18], [-2.08, 2.08, 20.18], [-2.08, 4.16, 21.65], [-6.24, 4.16, 21.65], [0.0, 0.0, 23.12], [0.0, 4.16, 23.12], [0.0, 6.24, 24.59], [0.0, 2.08, 24.59], [-6.29, 2.07, 26.07], [-6.2, 6.27, 26.07], [-1.96, 4.17, 27.57], [-6.14, 4.17, 27.53], [-0.13, 7.88, 28.99], [-8.13, 4.6, 29.06], [-0.17, 2.06, 30.04], [-4.16, 2.03, 6.63], [-1.61, 6.25, 8.45], [-6.72, 6.25, 8.46], [-6.25, 0.01, 9.86], [-2.08, 0.0, 9.86], [-4.17, 4.19, 11.36], [-4.16, 8.3, 11.35], [-4.16, 2.08, 12.82], [-4.16, 6.24, 12.82], [-2.08, 6.24, 14.29], [-6.24, 6.24, 14.29], [-6.24, 0.0, 15.76], [-2.08, 0.0, 15.76], [-4.16, 4.16, 17.24], [-4.16, 0.0, 17.24], [-4.16, 2.08, 18.71], [-4.16, 6.24, 18.71], [-2.08, 6.24, 20.18], [-6.24, 6.24, 20.18], [-6.24, 0.0, 21.65], [-2.08, 0.0, 21.65], [-4.16, 4.16, 23.12], [-4.16, 0.0, 23.12], [-4.16, 2.08, 24.59], [-4.16, 6.24, 24.59], [-2.12, 6.22, 26.07], [-2.04, 2.09, 26.08], [-6.3, 0.0, 27.56], [-2.18, 8.31, 27.53], [-4.05, 3.64, 29.01], [-4.21, 0.56, 29.05], [-4.34, 6.27, 30.01], [-2.66, 2.95, 44.61], [-3.49, 0.46, 44.61], [-4.32, 2.12, 42.88], [-1.83, 1.29, 42.8], [-2.66, 2.95, 40.9], [-3.49, 0.46, 40.9], [-4.33, 2.12, 39.04], [-1.83, 1.29, 39.04], [-2.66, 2.95, 37.13], [-3.49, 0.46, 37.13], [-4.33, 2.12, 35.29], [-1.82, 1.28, 35.23], [-2.67, 2.95, 33.32], [-3.49, 0.45, 33.32], [-4.32, 2.13, 31.49], [-1.87, 1.31, 31.42], [-7.65, 4.62, 44.61], [-0.16, 2.12, 44.61], [-0.99, 3.79, 42.88], [-6.82, 2.95, 42.8], [-7.66, 4.62, 40.9], [-0.16, 2.12, 40.9], [-1.0, 3.79, 39.04], [-6.82, 2.95, 39.04], [-7.66, 4.62, 37.13], [-0.16, 2.12, 37.13], [-0.99, 3.79, 35.28], [-6.83, 2.96, 35.23], [-7.69, 4.62, 33.29], [-0.17, 2.12, 33.31], [-1.05, 3.81, 31.57], [-6.81, 2.93, 31.42], [-0.99, 7.95, 44.61], [-1.83, 5.45, 44.61], [-2.66, 7.12, 42.88], [-0.17, 6.28, 42.8], [-1.0, 7.95, 40.9], [-1.83, 5.45, 40.9], [-2.66, 7.12, 39.04], [-0.16, 6.28, 39.04], [-1.0, 7.95, 37.13], [-1.83, 5.45, 37.13], [-2.66, 7.12, 35.29], [-0.17, 6.28, 35.22], [-0.97, 7.94, 33.28], [-1.83, 5.49, 33.28], [-2.6, 7.11, 31.5], [-0.14, 6.28, 31.23], [-5.99, 1.29, 44.61], [-6.82, 7.12, 44.61], [-7.65, 0.46, 42.88], [-5.16, 7.95, 42.8], [-5.99, 1.29, 40.9], [-6.82, 7.12, 40.9], [-7.66, 0.46, 39.04], [-5.16, 7.95, 39.04], [-5.99, 1.29, 37.13], [-6.82, 7.12, 37.13], [-7.65, 0.46, 35.29], [-5.17, 7.95, 35.23], [-5.99, 1.3, 33.32], [-6.81, 7.07, 33.3], [-7.61, 0.42, 31.59], [-5.13, 7.96, 31.46], [-4.32, 6.28, 44.61], [-5.16, 3.79, 44.61], [-5.99, 5.45, 42.88], [-3.5, 4.62, 42.8], [-4.33, 6.28, 40.9], [-5.16, 3.79, 40.9], [-5.99, 5.45, 39.04], [-3.49, 4.62, 39.04], [-4.33, 6.28, 37.13], [-5.16, 3.79, 37.13], [-5.99, 5.45, 35.28], [-3.48, 4.62, 35.23], [-4.32, 6.28, 33.33], [-5.17, 3.8, 33.31], [-6.04, 5.47, 31.51], [-3.51, 4.62, 31.46]], "largest_force_eV_per_A": 0.011}, "notes_on_the_results": {"warnings": ["The slab of InP carries a field, by which its levels are put 0.40 eV higher at the interface than in its middle. The values are less sure for that.", "Alone, the slab of InP has states deep in its gap, as a face that isn't fully reconstructed does. Its bare levels, the dipole and the work may therefore be far from a real surface's, and so may the line-up where the crystals hardly bond.", "Alone, the slab of InP has rearranged, moving an atom of P by 4.3 Å. Its bare levels are that slab's, and the work is measured against it.", "The method joins the film to the table's slab again only where under 0.5 J/m² of work is left, so this joined cell is the search's own, and may not be the lowest. A lower one would have a higher work, and could have another line-up and dipole.", "The comparison with measurements had each search's own bare slabs and joined cell, so it doesn't test a work that is found this way.", "Another pair of endings ties with the first, in this ranking or in the potential's alone, so its values could have come first."], "why_null": "Values of other_endings that aren't known to be sound are left out."}, "run_times": ["structure search with the learned potential PET-MAD and D3 (144 atoms): 211 s on 16 vCPUs (AMD EPYC).", "r²SCAN+rVV10 potentials and edges of a bulk crystal in our DFT code (2 atoms): 13 s on 16 vCPUs (Intel Xeon).", "HSE06 band edges of a bulk crystal in our DFT code (2 atoms): 19 s on 16 vCPUs (Intel Xeon).", "r²SCAN+rVV10 relaxation of a slab in our DFT code, 7 runs (64 to 144 atoms): 49 to 516 s each on 16 vCPUs (AMD EPYC, Intel Xeon).", "r²SCAN+rVV10 single point of a slab in our DFT code, 3 runs (144 atoms): 170 to 280 s each on 60 vCPUs (AMD EPYC, Intel Xeon).", "r²SCAN+rVV10 single point of a slab in our DFT code, 4 runs (64 to 80 atoms): 54 to 111 s each on 16 vCPUs (Intel Xeon).", "r²SCAN+rVV10 single point of the table's slab in our DFT code (64 atoms): 64 s on 16 vCPUs (AMD EPYC).", "HSE06 band edges of InP, at listed points and over the zone, in our DFT code (2 atoms): 7 s on 16 vCPUs (AMD EPYC)."]}